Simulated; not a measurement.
{"formula": "FrPaCl6", "space_group": "R-3m", "property": "Bader charges", "method": {"name": "r²SCAN+rVV10, with Bader's analysis of the density", "program": "our DFT code", "known_error": "In our tests on over 100 crystals, our DFT code's and VASP's mean charges of an element differed by 0.01 e in the median, and by about 0.3 e at most, in perchlorates, where our DFT code's match a calculation with all the electrons."}, "notes": ["A Bader charge is not an oxidation state: in a salt it's usually smaller, and in an alloy it also counts how the atoms share the space.", "Our own script averages the atoms' charges, and gives any maximum of the density on a bond between two like atoms of a non-metal or metalloid to those atoms.", "The values leave out spin–orbit coupling.", "The remaining notes are on the crystal's structure and ground state.", "Nearly all the compounds of Fr from which the hull is built are copies of like elements' compounds, so a missing competing phase is likelier than usual.", "Few compounds of Pa have been made, so a missing competing phase is likelier than usual.", "Where empty 5f levels set the gap, that in r²SCAN+rVV10 can be far narrower than a hybrid functional's, and we haven't tested it against measurement.", "With spin–orbit coupling a gap in r²SCAN+rVV10 is usually too narrow, so it needn't be nearer the real one than the gap without."], "values": {"mean_charges_e": {"Fr": 0.93, "Pa": 2.66, "Cl": -0.6}, "mean_basin_volumes_Å3": {"Fr": 46.7, "Pa": 17.4, "Cl": 34.0}}, "structure": {"cell": {"a": 7.066, "c": 19.348}, "sites": [["Fr", "3a", 0, 0, 0], ["Pa", "3b", 0, 0, 0.5], ["Cl", "18h", 0.1693, 0.8307, 0.4235]], "relaxed_in": "r²SCAN+rVV10", "starting_structure": "a guess, made by putting other elements into another crystal's structure, with its cell estimated from like compounds, by learned potentials and a fit to DFT's volumes"}, "ground_state": {"method": "r²SCAN+rVV10", "program": "our DFT code", "energy_above_hull_meV_per_atom": 0, "magnetic_order": "none"}, "notes_on_the_results": {"notes": ["The basins leave out 4% of the cell, where the density is under 0.001 electrons per bohr³."]}, "run_times": {"this_property": ["Our DFT code, r²SCAN+rVV10 single point with Bader charges (8 atoms, 162 k-points): 30 s on 4 vCPUs (AMD EPYC)."]}}